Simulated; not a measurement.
{"formula": "Rb2IrTe3O12", "space_group": "C2/m", "property": "orbital make-up of the electronic states", "method": {"name": "r²SCAN, with Löwdin's projections of the states", "program": "our DFT code", "known_error": "In our tests on 61 crystals, our DFT code and VASP agreed within 0.05 eV on a centre and 1 point on a share nine times in ten, but another choice of orbitals often changes a share by 10 to 60% of itself, and typically moves a centre by 0.1 eV, or by 0.3 for an early metal's d and 0.7 for a metal's p."}, "notes": ["Our DFT code projects the states on free atoms' orbitals, made orthogonal by Löwdin's method, and our own script averages over energy, so counts and shares are approximate.", "A shell's centre is the mean energy of the middle 80% of its filled states, over all its element's atoms, and its marks are the means around their 10% and 90% points. Its count includes its share of the bonds, so a formally empty shell has one too.", "What a shell has below the lowest energy that is counted, as in the 2s bands of N, O and F, is left out, so its count can be short.", "Energies are from the valence-band top, and states are counted down to −12 eV, or −17 for Rb 4p and Te 5s. A shell may have gaps between its marks, so its centre is a mean and needn't be a level. Weight in a distant band can pull a mark far out, and the centre too.", "The shares of the highest filled and the lowest empty state are means over any states that are degenerate with them. Those within 0.3 eV can differ, since a flatter band nearby can outweigh that state.", "The rest of the states lies in shells that aren't named, such as most elements' outer s, or in no orbital, as between the atoms. Most metals' empty p shells aren't projected on, so their neighbours' counts and shares take in part of that weight.", "These states are calculated without spin–orbit coupling, which would split Ir 5d, Rb 4p and Te 5p, and could mix or swap the make-up of the band edges.", "The remaining notes are on the crystal's structure and ground state.", "The ground state's two gaps alone don't show whether spin–orbit coupling has inverted the bands.", "The magnetic orders were compared without spin–orbit coupling, which is strong on Ir, and can change which is lowest.", "r²SCAN can choose the wrong magnetic order, or give one to a crystal that really has none."], "caution": "The crystal's structure or ground state is in some doubt; see the notes after the results.", "values": {"filled_shells": {"Rb 4p": {"electrons_per_atom": 6.0, "centre_eV": -10.08, "lower_mark_eV": -10.2, "upper_mark_eV": -10.0}, "Ir 5d": {"electrons_per_atom": 6.5, "centre_eV": -3.62, "lower_mark_eV": -7.5, "upper_mark_eV": -0.5}, "Te 5s": {"electrons_per_atom": 0.7, "centre_eV": -11.45, "lower_mark_eV": -13.0, "upper_mark_eV": -5.2}, "Te 5p": {"electrons_per_atom": 1.2, "centre_eV": -7.42, "lower_mark_eV": -9.4, "upper_mark_eV": -4.2}, "O 2p": {"electrons_per_atom": 4.9, "centre_eV": -4.19, "lower_mark_eV": -7.7, "upper_mark_eV": -2.2}}, "shares_within_0.3_eV_of_the_valence_band_top_percent": {"Ir 5d": 53, "O 2p": 42, "Te 5p": 1, "Te 5s": 1, "the rest": 3}, "shares_within_0.3_eV_of_the_conduction_band_bottom_percent": {"Ir 5d": 58, "O 2p": 35, "Te 5p": 3, "Te 5s": 1, "the rest": 3}, "shares_of_the_highest_filled_state_percent": {"Ir 5d": 51, "O 2p": 46, "Te 5s": 1, "the rest": 2}, "shares_of_the_lowest_empty_state_percent": {"Ir 5d": 58, "O 2p": 31, "Te 5p": 4, "Te 5s": 2, "the rest": 5}, "other_spins_edge_below_the_valence_band_top_eV": 0.25, "other_spins_edge_above_the_conduction_band_bottom_eV": 0.85, "top_and_bottom_have_opposite_spins": false}, "structure": {"cell": {"a": 12.159, "b": 7.268, "c": 7.082, "beta": 123.92}, "sites": [["Rb", "4i", 0.3794, 0, 0.6355], ["Ir", "2a", 0, 0, 0], ["Te", "2c", 0, 0, 0.5], ["Te", "4e", 0.25, 0.25, 0], ["O", "4i", 0.0777, 0, 0.3274], ["O", "4i", 0.3163, 0, 0.0825], ["O", "8j", 0.1186, 0.214, 0.06], ["O", "8j", 0.1271, 0.1936, 0.6774]], "relaxed_in": "r²SCAN", "starting_structure": "a guess, made by putting other elements into another crystal's structure, and relaxing or resizing it with learned potentials"}, "ground_state": {"method": "r²SCAN", "program": "our DFT code", "energy_above_hull_meV_per_atom": 0, "magnetic_order": "ferromagnetic"}, "notes_on_the_results": {"notes": ["The highest energy at which Rb 4p holds most of the states is −9.91 eV, with no empty range between that and the next filled states.", "The remaining notes are on the crystal's structure and ground state.", "The crystal's relaxation began in space group R-3m with 18 atoms in the primitive cell, and didn't keep that symmetry.", "Without a U, the gap in r²SCAN of a compound with moments on an open d shell can be several times too narrow."]}, "run_times": {"this_property": ["Our DFT code, r²SCAN single point with density of states (36 atoms, 48 k-points, 384-point k-mesh for the density of states, spin-polarised): 2.5 min on 16 vCPUs (AMD EPYC)."]}}